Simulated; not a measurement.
{"material": "Fm-3m ThN(100) on Fd-3m MgAl₂O₄(100)", "family": "metals on semiconductors and insulators", "design": {"substrate": "MgAl2O4", "film": "ThN", "fit": 1}, "method": "One abrupt interface between two stoichiometric slabs in vacuum, at 0 K, with the film strained to the substrate. Indices are on the axes of each space group's standard setting. Each crystal was relaxed beforehand in r²SCAN+rVV10 in VASP. The learned potential PET-MAD ranked its faces and endings, and with D3 chose the arrangement, and but for magnetic metals and some other magnets set the film's thinning and inner displacements and each slab's far face, which DFT holds as they are. r²SCAN+rVV10 in our DFT code (PAW, 480 eV, dipole correction) relaxed up to 6 Å on each side of the interface, and the same atoms of each slab alone, for up to three pairs of endings. The values are those of the pair with the highest work of separation less the cost of its two cuts, which is the potential's less what the bare slabs gain in DFT. That pair's bare substrate is then looked up in a table, made once beforehand, of the slabs that this library's calculations relaxed for the same cut of that face. The lowest in the same cell and on the same k-mesh is taken, unless one on another mesh, or in a smaller cell that tiles this one, is clearly lower. Any with more paired anions is passed over. The table's slab is run as it stands, in this cell and on this k-mesh, and here it's 0.78 J/m² lower than the search's own. So the work of separation, the substrate's bare levels and the dipole are that slab's. The bare film is the search's own, and may not be its lowest. The field that carries the joined cell's band edges to the interface is still fitted with the search's own slab. Band edges are those of the unstrained bulk crystals in HSE06, plus any spin–orbit shift, lined up by the atoms' potentials in each slab's middle, and followed to the interface along any field there.", "check_against_measurements": {"summary": "The barriers were compared with published measurements on 249 pairs, whatever face was measured and with a pair's two barriers related by its measured gap, and were 0.45 eV off for electrons and 0.53 for holes (root mean square), with the largest misses on wide gaps. Their differences between two substrates under one metal beat predicting none, though for electrons only narrowly without the gaps of over 5 eV, but those between two metals on one substrate didn't: they were 0.44 eV off against 0.38, though 70% of those measured at 0.2 eV or more had the right sign. The works were compared with those of 62 pairs, mostly from liquid drops on ceramics or glass and then raised by 28% (the median by which the solid metals' calculated surface energies exceed their liquids' measured surface tensions), and were 0.76 J/m² too high on average, most of all on nitrides, SiC and diamond, and their differences were worse than predicting none (1.04 against 0.54 J/m²). The dipole is unchecked. Where two metals' barriers were calculated to differ by 0.65 eV or more, the measured difference was typically a third of that, so a ranking of metals is the calculation's, and may not hold in real contacts. The 25 electron barriers that were calculated at 0.6 eV or less, with 1.5 eV or more for holes, were 0.5 eV too low on average. About a fifth of the library was added after this comparison: most of its magnets, ordered alloys and semimetals, every crystal of over 24 atoms, and those with Pr, Nd or a noble gas. Eleven electron barriers with those metals, seven of them Cr's, were then 0.77 eV off, or 0.43 without Cr on BN, which was 2.2 eV too low. Three more were stopped unfinished.", "properties": {"electron barrier": {"bar": "missed, with an error in a change of substrate of 0.63 eV, against a bar of 0.40 and 1.31 for predicting no change", "least_change_taken_as_resolved": "0.65 eV"}, "hole barrier": {"bar": "missed, with an error in a change of substrate of 0.80 eV, against a bar of 0.40 and 1.71 for predicting no change", "least_change_taken_as_resolved": "0.8 eV"}}, "failed": {"a barrier's change between two metals on one substrate": "an error of 0.44 eV, against a bar of 0.40 and 0.38 for predicting no change", "work of separation": "an error in a change of 1.04 J/m², against a bar of 0.45 and 0.54 for predicting no change"}}, "known_limit": "Against measurements of liquid metals on crystals with a gap, this method's works of separation did worse than predicting no change. They are those of ideal, clean faces, and can be many times the measured ones, above all on diamond, SiC and nitrides. Our DFT code often warns that a k-mesh, which is shifted off Γ, lacks the crystal's symmetry. For 107 bulk crystals with that warning, the HSE06 gaps were within 0.1 eV of VASP's. Its effect on the slabs is untested.", "warnings": ["Nothing tests how far the two crystals would react in time, or whether this interface could be grown. Other faces, endings or oxygen contents can give very different values."], "caution": "Some of these results are doubtful; see the notes after them.", "substrate": {"formula": "MgAl2O4", "space_group": "Fd-3m", "lattice_lengths_A": [8.062, 8.062, 8.062], "face": "(100)", "cells_in_the_ending": 1, "outer_planes_before_relaxing": "AlO₂, Mg at 1.1 Å, Al₂O₄ at 2.1 Å (the cut goes through a plane of Al₂O₄, and leaves it partly filled, with AlO₂)", "on_the_relaxed_bare_face": "each element's outermost atom lies at a depth of 0.0 Å for O, 1.0 Å for Al and 1.2 Å for Mg", "hse06_gap_eV": 7.27, "r2scan_rvv10_gap_without_spin_orbit_coupling_eV": 6.22, "spin_orbit_coupling_included": false, "bare_ionisation_energy_eV": 8.99, "bare_electron_affinity_eV": 1.72}, "film": {"formula": "ThN", "space_group": "Fm-3m", "lattice_lengths_A": [5.16, 5.16, 5.16], "face": "(100)", "cells_in_the_ending": 1, "outer_planes_before_relaxing": "ThN, ThN at 2.6 Å", "on_the_relaxed_bare_face": "each element's outermost atom lies at a depth of 0.0 Å for N and 0.1 Å for Th", "note": "The lattice lengths are the unstrained crystal's, and the bare levels the strained film's.", "bare_work_function_eV": 2.37}, "fit": "5 cells of ThN(100) on 2 of MgAl₂O₄(100), with [031] along [001], in 65.0 Å² and 176 atoms; the film is strained by −1.2% and −1.2% in the plane and +1.1% along its normal", "values": {"electron_barrier_eV": 1.23, "hole_barrier_eV": 6.04, "work_of_separation_J_per_m2": 1.61, "shortest_distance_across_A": 1.97, "interface_dipole_eV": -0.58}, "standard_errors": {}, "definitions": {"electron_barrier_eV": "The substrate's conduction edge less the Fermi level.", "hole_barrier_eV": "The Fermi level less the substrate's valence edge.", "work_of_separation_J_per_m2": "The energy to part the interface into two relaxed slabs, with the film still strained.", "shortest_distance_across_A": "The shortest distance between an atom of the substrate and one of the film.", "interface_dipole_eV": "How far joining raises the film's levels against the substrate's, from where a common vacuum level puts them."}, "search": ["the learned potential PET-MAD, with D3's dispersion, relaxed 32 placings, and has a work of separation of 2.50 J/m² for this one, against its own bare slabs", "MgAl₂O₄ ends, before relaxing and in one cell of its face, in AlO₂, Mg at 1.1 Å, Al₂O₄ at 2.1 Å (the cut goes through a plane of Al₂O₄, and leaves it partly filled, with AlO₂)", "ThN ends, before relaxing and in one cell of its face, in ThN, ThN at 2.6 Å"], "other_endings": [], "bonding": "shortest distance across 1.97 Å (N–Al, the film's atom first); contacts within 1.17 times their covalent radii and 0.7 Å of both atoms' shortest: N–Al 1.5 per nm² at 1.97 Å, Th–O 7.7 per nm² at 2.40–3.12 Å", "structure": {"cell_A": [[5.7, 5.7, 0.0], [-5.7, 5.7, 0.0], [0.0, 0.0, 44.8]], "symbols": "O Al O Mg O O Al Al O O Mg O O Al Al O O Mg O O Al Al O O Mg O O Al Al O O Mg O O Al Al O O Mg O O Al Al O O Mg O O Al Al O O Mg O O Al Al O O Mg O Al O O Al O Mg O O Al Al O O Mg O O Al Al O O Mg O O Al Al O O Mg O O Al Al O O Mg O O Al Al O O Mg O O Al Al O O Mg O O Al Al O O Mg O O Al Al O O Mg O Al O Th N Th N Th N Th N Th N Th N Th N Th N Th N Th N Th N Th N Th N Th N Th N Th N Th N Th N Th N Th N Th N Th N Th N Th N Th N", "substrate_atoms": 126, "positions_from_the_learned_potential_A": [[1.28, 3.2, 6.84], [-0.04, 3.94, 7.48], [4.09, 4.57, 7.39], [2.75, 3.1, 8.01], [-0.09, 1.12, 9.09], [0.09, 4.37, 9.22], [-1.52, 5.61, 9.13], [-4.35, 5.75, 9.45], [2.71, 4.44, 9.46], [-2.92, 6.97, 9.19], [0.01, 2.7, 10.26], [-4.14, 5.78, 11.26], [-1.61, 5.71, 11.14], [-2.83, 7.15, 11.28], [2.83, 4.28, 11.3], [-1.58, 8.55, 11.38], [1.57, 2.84, 11.4], [-0.06, 5.7, 12.3], [2.85, 4.12, 13.19], [-2.85, 7.28, 13.19], [1.43, 2.85, 13.3], [-1.43, 8.55, 13.3], [0.0, 1.58, 13.41], [-0.0, 9.82, 13.41], [-2.85, 5.7, 14.31], [-1.27, 8.55, 15.21], [1.27, 2.85, 15.21], [-0.0, 4.28, 15.32], [0.0, 1.43, 15.32], [-4.43, 5.7, 15.43], [-1.27, 5.7, 15.43], [-2.85, 8.55, 16.33], [-0.0, 6.97, 17.22], [-0.0, 10.13, 17.22], [-1.43, 5.7, 17.33], [-4.28, 5.7, 17.33], [2.85, 4.43, 17.44], [-2.85, 6.97, 17.44], [-0.0, 8.55, 18.34], [-4.12, 5.7, 19.24], [-1.58, 5.7, 19.24], [-2.85, 7.13, 19.35], [2.85, 4.28, 19.35], [-1.58, 8.55, 19.46], [1.58, 2.85, 19.46], [0.01, 11.35, 20.34], [2.85, 4.07, 21.26], [-2.85, 7.25, 21.3], [1.44, 2.81, 21.34], [-1.43, 8.53, 21.38], [-0.03, 1.58, 21.43], [0.05, 4.11, 21.43], [-2.82, 5.69, 22.53], [-1.28, 8.45, 23.42], [1.24, 2.82, 23.35], [0.08, 4.3, 23.26], [-0.04, 1.39, 23.25], [-4.56, 5.73, 23.49], [-1.06, 5.68, 23.47], [-2.94, 8.31, 24.64], [2.69, 4.31, 25.65], [-3.92, 5.1, 25.69], [-3.52, 6.86, 25.85], [1.28, 8.9, 6.84], [-0.04, 9.64, 7.48], [-1.61, 4.57, 7.39], [-2.95, 3.1, 8.01], [-0.09, 6.82, 9.09], [0.09, 10.07, 9.22], [4.18, 5.61, 9.13], [1.35, 5.75, 9.45], [-2.99, 4.44, 9.46], [2.79, 6.97, 9.19], [0.01, 8.4, 10.26], [1.56, 5.78, 11.26], [4.09, 5.71, 11.14], [2.87, 7.15, 11.28], [-2.87, 4.28, 11.3], [-1.58, 2.85, 11.38], [1.57, 8.54, 11.4], [5.64, 5.7, 12.3], [-2.85, 4.12, 13.19], [2.85, 7.28, 13.19], [1.43, 8.55, 13.3], [-1.43, 2.85, 13.3], [0.0, 7.28, 13.41], [-0.0, 4.12, 13.41], [2.85, 5.7, 14.31], [-1.27, 2.85, 15.21], [1.27, 8.55, 15.21], [-0.0, 9.98, 15.32], [-0.0, 7.13, 15.32], [1.27, 5.7, 15.43], [4.43, 5.7, 15.43], [2.85, 8.55, 16.33], [-0.0, 1.27, 17.22], [-0.0, 4.43, 17.22], [4.28, 5.7, 17.33], [1.43, 5.7, 17.33], [-2.85, 4.43, 17.44], [2.85, 6.97, 17.44], [-0.0, 2.85, 18.34], [1.58, 5.7, 19.24], [4.12, 5.7, 19.24], [2.85, 7.13, 19.35], [-2.85, 4.28, 19.35], [-1.58, 2.85, 19.46], [1.58, 8.55, 19.46], [-0.01, 5.7, 20.3], [-2.84, 4.15, 21.29], [2.86, 7.33, 21.24], [1.41, 8.6, 21.37], [-1.43, 2.88, 21.33], [0.02, 7.28, 21.43], [-0.06, 9.82, 21.55], [2.88, 5.7, 22.15], [-1.22, 2.88, 23.31], [1.27, 8.5, 23.29], [-0.04, 9.94, 23.57], [0.06, 7.09, 23.26], [1.44, 5.7, 23.54], [4.28, 5.77, 23.56], [-2.81, 3.06, 24.42], [0.12, 10.02, 25.41], [2.88, 5.75, 24.74], [2.82, 7.23, 25.6], [-1.64, 6.15, 37.96], [-0.5, 3.87, 37.88], [-0.51, 3.87, 35.41], [-1.64, 6.15, 35.55], [-1.65, 6.15, 32.89], [-0.51, 3.87, 32.89], [-0.53, 3.87, 30.36], [-1.65, 6.14, 30.14], [-1.66, 6.18, 27.7], [-0.45, 3.87, 27.87], [1.78, 5.01, 37.96], [-2.78, 8.43, 37.88], [-2.79, 8.43, 35.41], [1.78, 5.01, 35.55], [1.77, 5.01, 32.89], [-2.79, 8.43, 32.89], [-2.77, 8.42, 30.41], [1.77, 5.01, 30.23], [1.77, 4.99, 27.76], [-2.79, 8.45, 28.09], [2.92, 8.43, 37.96], [4.06, 6.15, 37.88], [4.05, 6.15, 35.41], [2.92, 8.43, 35.55], [2.91, 8.43, 32.89], [4.05, 6.15, 32.89], [4.06, 6.15, 30.38], [2.9, 8.43, 30.2], [2.91, 8.37, 27.65], [4.16, 6.15, 28.0], [0.64, 1.59, 37.96], [-3.92, 5.01, 37.88], [-3.93, 5.01, 35.41], [0.64, 1.59, 35.55], [0.63, 1.59, 32.89], [-3.93, 5.01, 32.89], [-3.94, 4.98, 30.33], [0.64, 1.59, 30.19], [0.67, 1.64, 27.75], [-4.02, 4.97, 27.79], [-0.5, 9.57, 37.96], [0.64, 7.29, 37.88], [0.63, 7.29, 35.41], [-0.5, 9.57, 35.55], [-0.51, 9.57, 32.89], [0.63, 7.29, 32.89], [0.63, 7.29, 30.36], [-0.5, 9.57, 30.21], [-0.57, 9.58, 27.64], [0.57, 7.26, 27.91]], "relaxed_positions_A": [[1.28, 3.2, 6.84], [-0.04, 3.94, 7.48], [4.09, 4.57, 7.39], [2.75, 3.1, 8.01], [-0.09, 1.12, 9.09], [0.09, 4.37, 9.22], [-1.52, 5.61, 9.13], [-4.35, 5.75, 9.45], [2.71, 4.44, 9.46], [-2.92, 6.97, 9.19], [0.01, 2.7, 10.26], [-4.14, 5.78, 11.26], [-1.61, 5.71, 11.14], [-2.83, 7.15, 11.28], [2.83, 4.28, 11.3], [-1.58, 8.55, 11.38], [1.57, 2.84, 11.4], [-0.06, 5.7, 12.3], [2.85, 4.12, 13.19], [-2.85, 7.28, 13.19], [1.43, 2.85, 13.3], [-1.43, 8.55, 13.3], [0.0, 1.58, 13.41], [0.0, 9.82, 13.41], [-2.85, 5.7, 14.31], [-1.27, 8.55, 15.21], [1.27, 2.85, 15.21], [0.0, 4.28, 15.32], [0.0, 1.43, 15.32], [-4.43, 5.7, 15.43], [-1.27, 5.7, 15.43], [-2.85, 8.55, 16.33], [0.0, 6.97, 17.22], [0.0, 10.13, 17.22], [-1.43, 5.7, 17.33], [-4.28, 5.7, 17.33], [2.85, 4.43, 17.44], [-2.85, 6.97, 17.44], [0.0, 8.55, 18.34], [-4.12, 5.7, 19.24], [-1.58, 5.7, 19.24], [-2.85, 7.13, 19.35], [2.85, 4.28, 19.35], [-1.58, 8.55, 19.46], [1.58, 2.85, 19.46], [0.02, 11.35, 20.38], [2.84, 4.08, 21.25], [-2.85, 7.25, 21.28], [1.44, 2.81, 21.36], [-1.44, 8.53, 21.41], [-0.04, 1.6, 21.42], [0.05, 4.12, 21.43], [-2.82, 5.7, 22.54], [-1.29, 8.46, 23.41], [1.27, 2.83, 23.3], [0.08, 4.3, 23.27], [-0.02, 1.38, 23.25], [-4.6, 5.69, 23.33], [-1.05, 5.68, 23.47], [-2.99, 8.31, 24.71], [2.74, 4.31, 25.68], [-3.98, 5.12, 25.83], [-3.94, 6.91, 25.74], [1.28, 8.9, 6.84], [-0.04, 9.64, 7.48], [-1.61, 4.57, 7.39], [-2.95, 3.1, 8.01], [-0.09, 6.82, 9.09], [0.09, 10.07, 9.22], [4.18, 5.61, 9.13], [1.35, 5.75, 9.45], [-2.99, 4.44, 9.46], [2.79, 6.97, 9.19], [0.01, 8.4, 10.26], [1.56, 5.78, 11.26], [4.09, 5.71, 11.14], [2.87, 7.15, 11.28], [-2.87, 4.28, 11.3], [-1.58, 2.85, 11.38], [1.57, 8.54, 11.4], [5.64, 5.7, 12.3], [-2.85, 4.12, 13.19], [2.85, 7.28, 13.19], [1.43, 8.55, 13.3], [-1.43, 2.85, 13.3], [0.0, 7.28, 13.41], [0.0, 4.12, 13.41], [2.85, 5.7, 14.31], [-1.27, 2.85, 15.21], [1.27, 8.55, 15.21], [0.0, 9.98, 15.32], [0.0, 7.13, 15.32], [1.27, 5.7, 15.43], [4.43, 5.7, 15.43], [2.85, 8.55, 16.33], [0.0, 1.27, 17.22], [0.0, 4.43, 17.22], [4.28, 5.7, 17.33], [1.43, 5.7, 17.33], [-2.85, 4.43, 17.44], [2.85, 6.97, 17.44], [0.0, 2.85, 18.34], [1.58, 5.7, 19.24], [4.12, 5.7, 19.24], [2.85, 7.13, 19.35], [-2.85, 4.28, 19.35], [-1.58, 2.85, 19.46], [1.58, 8.55, 19.46], [-0.01, 5.71, 20.33], [-2.84, 4.15, 21.28], [2.85, 7.32, 21.24], [1.41, 8.6, 21.39], [-1.43, 2.88, 21.35], [0.02, 7.27, 21.45], [-0.07, 9.79, 21.52], [2.87, 5.7, 22.19], [-1.21, 2.87, 23.3], [1.28, 8.5, 23.29], [-0.03, 9.95, 23.59], [0.05, 7.09, 23.29], [1.44, 5.7, 23.57], [4.28, 5.77, 23.58], [-2.81, 3.08, 24.45], [0.14, 10.01, 25.4], [2.91, 5.76, 24.79], [2.83, 7.25, 25.62], [-1.65, 6.11, 38.11], [-0.51, 3.84, 38.03], [-0.51, 3.83, 35.56], [-1.65, 6.11, 35.7], [-1.65, 6.11, 33.04], [-0.51, 3.83, 33.04], [-0.53, 3.83, 30.46], [-1.65, 6.14, 30.35], [-1.65, 6.06, 27.87], [-0.48, 3.85, 27.88], [1.77, 4.97, 38.11], [-2.79, 8.4, 38.03], [-2.79, 8.39, 35.56], [1.77, 4.97, 35.7], [1.77, 4.97, 33.04], [-2.79, 8.39, 33.04], [-2.79, 8.39, 30.5], [1.77, 4.98, 30.31], [1.77, 4.97, 27.82], [-2.78, 8.39, 28.12], [2.91, 8.39, 38.11], [4.05, 6.12, 38.03], [4.05, 6.11, 35.56], [2.91, 8.39, 35.7], [2.91, 8.39, 33.04], [4.05, 6.11, 33.04], [4.06, 6.11, 30.48], [2.9, 8.38, 30.35], [2.91, 8.33, 27.77], [4.11, 6.07, 28.07], [0.63, 1.55, 38.11], [-3.93, 4.98, 38.03], [-3.93, 4.97, 35.56], [0.63, 1.55, 35.7], [0.63, 1.55, 33.04], [-3.93, 4.97, 33.04], [-3.93, 4.95, 30.41], [0.63, 1.54, 30.35], [0.65, 1.6, 27.83], [-4.06, 4.94, 27.79], [-0.51, 9.53, 38.11], [0.63, 7.26, 38.03], [0.63, 7.25, 35.56], [-0.51, 9.53, 35.7], [-0.51, 9.53, 33.04], [0.63, 7.25, 33.04], [0.62, 7.26, 30.46], [-0.52, 9.53, 30.29], [-0.61, 9.52, 27.66], [0.57, 7.24, 27.97]], "largest_force_eV_per_A": 0.041}, "notes_on_the_results": {"warnings": ["MgAl₂O₄'s bare levels, and so the dipole, are those of its partly filled plane, and may be far from a real surface's. So may the line-up, where the crystals hardly bond.", "The joined cell has rearranged, moving an atom of O in MgAl₂O₄ by 2.8 Å, and another search could end elsewhere.", "Alone, the slab of MgAl₂O₄ has rearranged, moving an atom of O by 2.8 Å. Its bare levels are that slab's, and the work is measured against it.", "The method joins the film to the table's slab again only where under 0.5 J/m² of work is left, so this joined cell is the search's own, and may not be the lowest. A lower one would have a higher work, and could have another line-up and dipole.", "The comparison with measurements had each search's own bare slabs and joined cell, so it doesn't test a work that is found this way."]}, "run_times": ["structure search with the learned potential PET-MAD and D3 (176 atoms): 679 s on 16 vCPUs (AMD EPYC).", "r²SCAN+rVV10 potentials and edges of a bulk crystal in our DFT code (14 atoms): 4 s on 16 vCPUs (AMD EPYC).", "HSE06 band edges of a bulk crystal in our DFT code (14 atoms): 11 s on 16 vCPUs (Intel Xeon).", "r²SCAN+rVV10 relaxation of a slab in our DFT code, 2 runs (50 to 176 atoms): 397 to 1,778 s each on 16 vCPUs (AMD EPYC, Intel Xeon).", "r²SCAN+rVV10 single point of a slab in our DFT code, 2 runs (50 to 176 atoms): 164 to 1,776 s each on 16 vCPUs (AMD EPYC).", "r²SCAN+rVV10 relaxation of a slab in our DFT code (126 atoms): 71 s on 16 vCPUs (AMD EPYC).", "r²SCAN+rVV10 single point of a slab in our DFT code (126 atoms): 68 s on 16 vCPUs (AMD EPYC).", "r²SCAN+rVV10 single point of the table's slab in our DFT code (126 atoms): 104 s on 16 vCPUs (Intel Xeon).", "HSE06 band edges of MgAl₂O₄, at listed points and over the zone, in our DFT code (14 atoms): 17 s on 16 vCPUs (AMD EPYC)."]}